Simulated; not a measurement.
{"formula": "ZrPd12Al3", "space_group": "P4/mmm", "property": "plasma frequency and Fermi velocity", "method": {"name": "r²SCAN", "program": "The DFT code and BoltzTraP2 26.3.1", "known_error": "In our tests on 28 metals, its plasma frequencies missed the measured ones by 13% in the median and were mostly too high, most of all in the magnets Fe and FeSn, at 1.7 and 2.6 times the measured."}, "notes": ["BoltzTraP2 interpolated the bands from 1467 irreducible k-points. The sums over the Fermi surface are at 300 K, without spin–orbit coupling. The plasma frequency is Drude's, unscreened. All electrons are taken to have one mean free path λ, which isn't calculated. Correlations that make electrons heavier are left out."], "structure": {"cell": {"a": 3.928, "c": 15.448}, "sites": [["Zr", "1a", 0, 0, 0], ["Pd", "1c", 0.5, 0.5, 0], ["Pd", "1d", 0.5, 0.5, 0.5], ["Pd", "2h", 0.5, 0.5, 0.2536], ["Pd", "4i", 0, 0.5, 0.1308], ["Pd", "4i", 0, 0.5, 0.3771], ["Al", "1b", 0, 0, 0.5], ["Al", "2g", 0, 0, 0.2577]], "relaxed_in": "r²SCAN", "starting_structure": "a guess, made by putting other elements into a structure that a learned potential had relaxed, and scaling its cell"}, "values": {"plasma_frequency_eV": 3.58, "rms_fermi_velocity_1e5_m_per_s": 3.42, "resistivity_times_mean_free_path_1e-16_ohm_m2": 15.6, "lowest_plasma_frequency_eV": 2.47, "highest_plasma_frequency_eV": 4.03, "resistivity_times_mean_free_path_along_best_axis_1e-16_ohm_m2": 13.1, "resistivity_times_mean_free_path_along_worst_axis_1e-16_ohm_m2": 25.6}, "ground_state": {"method": "r²SCAN", "program": "dft", "energy_above_hull_meV_per_atom": 32, "magnetic_order": "none"}, "notes_on_the_results": {"notes": ["The plasma frequency is 4.03 eV in the ab plane and 2.47 along c, with a root mean square of 3.58. On their own k-mesh, these sums have 0.63 states per eV and atom at the Fermi level.", "The resistivity times λ is 13.1 × 10⁻¹⁶ Ω m² in the ab plane and 25.6 along c, with a harmonic mean of 15.6."]}, "run_times": {"this_property": ["r²SCAN single point with band energies, 11 runs (16 atoms, 196 k-points): from 7 s (bands at 44 k-points) to 58 s (bands at 588 k-points) on 16 vCPUs, summing to 7.5 min.", "BoltzTraP2, band interpolation and Boltzmann transport, 5 runs (16 atoms, 11 bands): from 4 s (44 irreducible k-points) to 17 s (1,467 irreducible k-points) on 4 vCPUs, summing to 35 s.", "Together these used 2.0 vCPU-hours."]}}